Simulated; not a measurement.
{"formula": "AgMgCr4Se8", "space_group": "F-43m", "property": "plasma frequency and Fermi velocity", "method": {"name": "r²SCAN", "program": "The DFT code and BoltzTraP2 26.3.1", "known_error": "In our tests on 28 metals, its plasma frequencies missed the measured ones by 13% in the median and were mostly too high, most of all in the magnets Fe and FeSn, at 1.7 and 2.6 times the measured."}, "notes": ["BoltzTraP2 interpolated the bands from 35 irreducible k-points. The sums over the Fermi surface are at 300 K, without spin–orbit coupling. The plasma frequency is Drude's, unscreened. All electrons are taken to have one mean free path λ, which isn't calculated. Correlations that make electrons heavier are left out.", "These are the figures of the magnetic order that is given, and can change much with that order.", "The remaining notes are on the crystal's structure and ground state.", "Without a U, r²SCAN can turn an insulating sulfide or selenide with moments into a metal, as r²SCAN did GaV₄S₈ in our tests, though most such metals had no gap in HSE06 either.", "r²SCAN can give a metal moments that are too large, or that the real one lacks, and can choose the wrong order."], "values": {"plasma_frequency_eV": 1.61, "rms_fermi_velocity_1e5_m_per_s": 2.36, "resistivity_times_mean_free_path_1e-16_ohm_m2": 46.4, "spin_polarisation_of_current_percent": 51}, "structure": {"cell": {"a": 10.701}, "sites": [["Ag", "4a", 0, 0, 0], ["Mg", "4c", 0.25, 0.25, 0.25], ["Cr", "16e", 0.6256, 0.6256, 0.6256], ["Se", "16e", 0.3874, 0.3874, 0.3874], ["Se", "16e", 0.8615, 0.8615, 0.8615]], "relaxed_in": "r²SCAN", "starting_structure": "a guess, made by putting other elements into another crystal's structure, and relaxing or resizing it with learned potentials"}, "ground_state": {"method": "r²SCAN", "program": "dft", "energy_above_hull_meV_per_atom": 7, "magnetic_order": "ferromagnetic"}, "notes_on_the_results": {"notes": ["The mean plasma frequency is 1.40 eV for the majority spin and 0.80 eV for the minority spin, which add in squares. In these sums the two spins have 0.31 and 0.08 states per eV and atom, with root-mean-square velocities of 2.30 and 2.55 × 10⁵ m/s. With one relaxation time, the current's spin polarisation is 51%, in favour of the majority spin.", "The remaining notes are on the crystal's structure and ground state.", "The ground state's Fermi level lies about 0.3 eV below a gap of about 0.9 eV, with 1 hole between them for every 14 atoms."]}, "run_times": {"this_property": ["r²SCAN single point with band energies, 3 runs (14 atoms, 8×8×8 k-mesh, spin-polarised): from 26 s (bands at 16 k-points) to 2.1 min (bands at 320 k-points) on 16 vCPUs (AMD EPYC), summing to 3.1 min.", "BoltzTraP2, band interpolation and Boltzmann transport, 2 runs (14 atoms, 7 bands): 3 s (16 irreducible k-points) and 3 s (35 irreducible k-points) on 4 vCPUs (Intel Xeon).", "Together these used 50 vCPU-minutes."]}}